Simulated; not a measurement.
{"formula": "Fr3TcO3", "space_group": "P2_1/m", "property": "relaxed structure and formation energy", "method": {"name": "r²SCAN+rVV10", "program": "dft", "known_error": "On compounds with a large volume per atom in our tests, it missed measured formation enthalpies by 0.06 eV per atom and volumes by 1.7% on average."}, "notes": ["A learned potential took the relaxation's first steps, and DFT finished it. No distortion of lower symmetry was looked for, except any that an order of spins or orbitals brings, so the crystal may be unstable against one.", "The values with spin–orbit coupling rest on a further run, with no atom moved and the spins started along c. All the others leave it out.", "The hull is built from a list of measured and predicted phases of these elements, in the same method. Most of those were relaxed by a learned potential and then loosely by DFT, which in a few left the potential's cell as it was.", "The density takes Tc's mass number as 98.", "A label such as Fr1 counts that element's sites, in the structure's order.", "The formation energy is relative to bcc Fr (a calculated form, as the solid has never been made), hcp Tc and O₂ molecules.", "Our list of phases has no other structure of this formula, so none was compared.", "Nearly all the compounds of Fr from which the hull is built are copies of like elements' compounds, so a missing competing phase is likelier than usual.", "Its gap is called direct or indirect in the zone of the magnetic cell, which is twice as large as the crystal's primitive cell and folds its bands.", "Without a U, the gap in r²SCAN+rVV10 of a compound with moments on an open d shell can be several times too narrow.", "r²SCAN+rVV10 can choose the wrong magnetic order, or give one to a crystal that really has none."], "structure": {"cell": {"a": 7.822, "b": 6.235, "c": 8.109, "beta": 101.48}, "sites": [["Fr", "2e", 0.0984, 0.25, 0.3003], ["Fr", "2e", 0.6291, 0.25, 0.414], ["Fr", "2e", 0.6828, 0.25, 0.9233], ["Tc", "2e", 0.1973, 0.25, 0.7819], ["O", "2e", 0.2863, 0.25, 1.0076], ["O", "2e", 0.3534, 0.25, 0.6398], ["O", "2e", 0.9627, 0.25, 0.6937]], "relaxed_in": "r²SCAN+rVV10", "before_relaxation": {"source": "a guess, made by putting other elements into another crystal's structure, with its cell estimated from like compounds, by learned potentials and a fit to DFT's volumes", "space_group": "P2_1/m", "cell": {"a": 7.908, "b": 6.217, "c": 8.378, "beta": 98.45}, "sites": [["Fr", "2e", 0.1044, 0.25, 0.3028], ["Fr", "2e", 0.6438, 0.25, 0.4264], ["Fr", "2e", 0.6786, 0.25, 0.9285], ["Tc", "2e", 0.1965, 0.25, 0.7776], ["O", "2e", 0.294, 0.25, 0.9905], ["O", "2e", 0.3607, 0.25, 0.6369], ["O", "2e", 0.9735, 0.25, 0.6756]]}}, "values": {"formation_energy_eV_per_atom": -1.486, "energy_above_hull_meV_per_atom": 0, "band_gap_eV": 1.37, "gap_is_direct": false, "least_direct_gap_eV": 1.45, "density_g_per_cm3": 6.98, "volume_Å3_per_atom": 27.68, "magnetic_order": "antiferromagnetic", "kind_of_order_is_decided_in_this_method": true, "net_moment_μB_per_formula_unit": 0.0, "formation_energy_with_spin_orbit_eV_per_atom": -1.491, "band_gap_with_spin_orbit_eV": 1.38, "dimensions_of_bonding": 3, "is_polar": false, "nearest_neighbours_Å": {"Tc–O": 1.82, "Fr–O": 3.03}, "neighbours": {"Fr1": "5 O (4 at 3.03 to 3.16 and 1 at 3.56 Å)", "Fr2": "5 O (4 at 3.09 to 3.15 and 1 at 3.81 Å) [FrO₅ square pyramid]", "Fr3": "5 O at 3.09 to 3.31 Å", "Tc": "3 O (1 at 1.82, 1 at 1.83 and 1 at 1.84 Å) [TcO₃ trigonal plane]", "O1 and O3": "1 Tc at 1.82 to 1.83 Å and 5 Fr (4 at 3.03 to 3.31 and 1 at 3.56 to 3.81 Å)", "O2": "1 Tc at 1.84 Å and 5 Fr (1 at 3.06, 2 at 3.09 and 2 at 3.15 Å)"}, "shortest_distances_of_other_pairs_Å": {"Fr–Tc": 3.74, "Fr–Fr": 3.96}, "lowest_mixture_of_other_formulas": [{"formula": "Fr3TcO4", "space_group": "Pmn2_1", "share_of_atoms": 0.686, "formation_energy_eV_per_atom": -1.668, "structure_is_by_analogy": true}, {"formula": "Fr2O", "space_group": "R-3m", "share_of_atoms": 0.257, "formation_energy_eV_per_atom": -1.147, "structure_is_by_analogy": true}, {"formula": "Tc", "share_of_atoms": 0.057}], "energy_above_that_mixture_meV_per_atom": -47}, "notes_on_the_results": {"notes": ["The lowest orders that were compared lie within 1 meV per magnetic atom of each other, so in this method the crystal would order only below about 10 K, if at all, unless other pairs of spins couple more strongly.", "The relaxed crystal is itself among the listed phases, one built by analogy with a form of Cs₃TcO₃.", "Technetium and francium have no stable isotopes, so this crystal is radioactive."]}, "run_times": {"relaxation_and_ground_state": ["The learned potential PET-MAD, first guess at the structure, which DFT may not use (14 atoms): 12 s on 4 vCPUs (AMD EPYC).", "r²SCAN+rVV10 single point, 6 runs (14 atoms, 24 k-points): from 34 s (light settings) to 2.5 min (spin-polarised) on 4 vCPUs (Intel Xeon), summing to 7.6 min.", "r²SCAN+rVV10 single point, 9 runs (spin-polarised): from 29 s (28 atoms, 12 k-points, light settings) to 87 s (28 atoms, 48 k-points) on 16 vCPUs (Intel Xeon), summing to 7.1 min.", "r²SCAN+rVV10 relaxation (14 atoms, 54 k-points, spin-polarised, 9 steps): 4.3 min on 16 vCPUs (Intel Xeon).", "r²SCAN+rVV10 single point with band energies, 4 runs (28 atoms, spin-polarised): from 57 s (48 k-points, bands at 10 k-points) to 2.8 min (48 k-points, bands at 42 k-points) on 16 vCPUs, summing to 7.8 min.", "r²SCAN+rVV10+SOC single point with band energies (28 atoms, 8 k-points, bands at 11 k-points): 23 min on 16 vCPUs (Intel Xeon).", "Together these used 12 vCPU-hours."]}}